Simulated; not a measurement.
{"series": "added HX (8.4 per nm², or 9/4 for each (1×1) cell of the unreconstructed face), on a rearranged form of bare monoclinic ZrO₂(001)", "what_changes": "the halogen X", "about": "These values are gathered from the members' own records, and the series may have further members that aren't given here. A pair of members is compared in the methods that have both. The methods disagree on it if two put it in opposite orders, each by more than any stated margin, and it's otherwise too close to tell if one is within that margin. Signs are counted likewise. A percentage is null where the mean size is within the margin. Agreement between methods doesn't show that they're right.", "quantities": [{"quantity": "the mean energy of HX(g) → HX(surface, split or whole), in eV", "methods_and_checks": ["r²SCAN+rVV10, on the lowest structures that a search on learned potentials and DFT's relaxations found. A mean or a change counts from the starting surface. RPBE, rev-vdW-DF2 and HSE06 are single points on the r²SCAN+rVV10 structures and lattice, and of those only rev-vdW-DF2 has dispersion. The cell keeps the untreated lattice, so a modified layer can be strained. Energies have no zero-point, thermal or spin–orbit terms, and none is a barrier. These values haven't been checked against measurements. The starting surface is a rearranged form, which a search with nothing added found below the surface as it was first made."], "members": [{"member": "F", "note": "Back bonds broken in the cell: 2. Added atoms that lie beneath a neighbour, other than H on N, O or a halogen: 0. Still whole: 0 of the 9 HF. New bonds among the surface's own atoms: 1 Zr–O. These changes count from the rearranged start. Of the back bonds of the surface as it was first made it breaks fewer (1), so some may only undo that rearrangement. Formed, and still on the surface: 1 H₂O (1 bonded to an atom of the surface).", "r²SCAN+rVV10": -1.92, "RPBE": -1.11, "rev-vdW-DF2": -1.67, "HSE06": -1.59}, {"member": "Cl", "note": "Back bonds broken in the cell: 4. Added atoms that lie beneath a neighbour, other than H on N, O or a halogen: 1. Atoms other than H, N, O, S and halogens that lie over 1.2 Å from the starting places that they best match: 1 Zr (up to 3.9 Å; 1 lifted by over 1.5 Å, and at most 2.8). Still whole: 0 of the 9 HCl. New bonds among the surface's own atoms: 2 Zr–O.", "r²SCAN+rVV10": -1.48, "RPBE": -0.65, "rev-vdW-DF2": -1.27, "HSE06": -1.16}, {"member": "Br", "note": "Back bonds broken in the cell: 5. Added atoms that lie beneath a neighbour, other than H on N, O or a halogen: 1. Atoms other than H, N, O, S and halogens that lie over 1.2 Å from the starting places that they best match: 1 Zr (up to 4.5 Å; 1 lifted by over 1.5 Å, and at most 2.6). Still whole: 1 of the 9 HBr. New bonds among the surface's own atoms: 3 Zr–O. These changes count from the rearranged start. Of the back bonds of the surface as it was first made it breaks fewer (4), so some may only undo that rearrangement. Formed, and still on the surface: 1 H₂O (1 bonded to an atom of the surface).", "r²SCAN+rVV10": -1.46, "RPBE": -0.6, "rev-vdW-DF2": -1.24, "HSE06": -1.1}], "agreement": {"margin": 0.03, "all methods": {"on_each_member's_sign": {"agree": 3, "disagree": 0}, "on_each_pair's_order": {"agree": 2, "disagree": 0, "too_close_to_tell": 1}}, "RPBE against r²SCAN+rVV10": {"on_each_member's_sign": {"agree": 3, "disagree": 0}, "on_each_pair's_order": {"agree": 2, "disagree": 0, "too_close_to_tell": 1}, "mean_difference": 0.833, "mean_absolute_difference_as_percent_of_the_mean_size": 51.4, "mean_absolute_difference_in_changes_between_members_as_percent_of_their_mean_size": 10.9}, "rev-vdW-DF2 against r²SCAN+rVV10": {"on_each_member's_sign": {"agree": 3, "disagree": 0}, "on_each_pair's_order": {"agree": 2, "disagree": 0, "too_close_to_tell": 1}, "mean_difference": 0.227, "mean_absolute_difference_as_percent_of_the_mean_size": 14.0, "mean_absolute_difference_in_changes_between_members_as_percent_of_their_mean_size": 8.7}, "HSE06 against r²SCAN+rVV10": {"on_each_member's_sign": {"agree": 3, "disagree": 0}, "on_each_pair's_order": {"agree": 2, "disagree": 0, "too_close_to_tell": 1}, "mean_difference": 0.337, "mean_absolute_difference_as_percent_of_the_mean_size": 20.8, "mean_absolute_difference_in_changes_between_members_as_percent_of_their_mean_size": 8.7}}}, {"quantity": "the rise of the vacuum level over the slab's inside, in eV", "methods_and_checks": ["r²SCAN+rVV10, on the lowest structures that a search on learned potentials and DFT's relaxations found. A mean or a change counts from the starting surface. RPBE, rev-vdW-DF2 and HSE06 are single points on the r²SCAN+rVV10 structures and lattice, and of those only rev-vdW-DF2 has dispersion. The cell keeps the untreated lattice, so a modified layer can be strained. Energies have no zero-point, thermal or spin–orbit terms, and none is a barrier. These values haven't been checked against measurements. The starting surface is a rearranged form, which a search with nothing added found below the surface as it was first made. A rebuilt layer's shift of levels depends on the structure that its search ended in, which all the methods share. In 76 such layers a second search moved it by a mean 22% (0.24 eV) in r²SCAN+rVV10, and by up to 2 eV, with a change of sign. It moved 78 plain overlayers' shifts by a mean 4%, and seven of those by 0.05 to 0.5 eV."], "members": [{"member": "F", "r²SCAN+rVV10": -0.31, "RPBE": -0.26, "rev-vdW-DF2": -0.33, "HSE06": -0.28}, {"member": "Cl", "r²SCAN+rVV10": 0.98, "RPBE": 1.02, "rev-vdW-DF2": 0.87, "HSE06": 1.0}, {"member": "Br", "r²SCAN+rVV10": 0.51, "RPBE": 0.54, "rev-vdW-DF2": 0.4, "HSE06": 0.49}], "agreement": {"margin": 0.03, "all methods": {"on_each_member's_sign": {"agree": 3, "disagree": 0}, "on_each_pair's_order": {"agree": 3, "disagree": 0}}, "RPBE against r²SCAN+rVV10": {"on_each_member's_sign": {"agree": 3, "disagree": 0}, "on_each_pair's_order": {"agree": 3, "disagree": 0}, "mean_difference": 0.04, "mean_absolute_difference_as_percent_of_the_mean_size": 6.7, "mean_absolute_difference_in_changes_between_members_as_percent_of_their_mean_size": 1.6}, "rev-vdW-DF2 against r²SCAN+rVV10": {"on_each_member's_sign": {"agree": 3, "disagree": 0}, "on_each_pair's_order": {"agree": 3, "disagree": 0}, "mean_difference": -0.08, "mean_absolute_difference_as_percent_of_the_mean_size": 13.3, "mean_absolute_difference_in_changes_between_members_as_percent_of_their_mean_size": 7.0}, "HSE06 against r²SCAN+rVV10": {"on_each_member's_sign": {"agree": 3, "disagree": 0}, "on_each_pair's_order": {"agree": 3, "disagree": 0}, "mean_difference": 0.01, "mean_absolute_difference_as_percent_of_the_mean_size": 3.9, "mean_absolute_difference_in_changes_between_members_as_percent_of_their_mean_size": 3.9}}}, {"quantity": "the energy to take off ZrX₄(g), in eV", "methods_and_checks": ["r²SCAN+rVV10. Each value is one local removal from the lowest structure that a search found, with ligands from within 5 Å. What stays behind was only relaxed, so a value is an upper bound, and can jump by several eV between members with the atom that was within reach and how well its hole heals. All the methods share those structures, so their agreement doesn't make such a jump a trend in etching. None has been checked against a measurement. RPBE, rev-vdW-DF2 and HSE06 are single points on the r²SCAN+rVV10 structures and lattice, and of those only rev-vdW-DF2 has dispersion. The cell keeps the untreated lattice, so a modified layer can be strained. Energies have no zero-point, thermal or spin–orbit terms, and none is a barrier."], "members": [{"member": "F", "note": "Bonds cut: 4 Zr–O and 3 Zr–F. It had 3 of its 4 ligands, and took 1 from other atoms.", "r²SCAN+rVV10": 4.5, "RPBE": 0.94, "rev-vdW-DF2": 3.49, "HSE06": 3.01}, {"member": "Cl", "note": "Bonds cut: 2 Zr–O and 3 Zr–Cl. It had 4 of its 4 ligands, but by the net change it left 1 of those behind, and took 1 from other atoms.", "r²SCAN+rVV10": 2.16, "RPBE": -0.59, "rev-vdW-DF2": 1.72, "HSE06": 0.94}, {"member": "Br", "note": "Bonds cut: 2 Zr–O and 1 Zr–Br. It had 4 of its 4 ligands already. With the rest in its lowest known form it would be 2.41 eV in r²SCAN+rVV10.", "r²SCAN+rVV10": 3.06, "RPBE": 0.11, "rev-vdW-DF2": 2.63, "HSE06": 1.55}], "agreement": {"margin": 0.03, "all methods": {"on_each_member's_sign": {"agree": 2, "disagree": 1}, "on_each_pair's_order": {"agree": 3, "disagree": 0}}, "RPBE against r²SCAN+rVV10": {"on_each_member's_sign": {"agree": 2, "disagree": 1}, "on_each_pair's_order": {"agree": 3, "disagree": 0}, "mean_difference": -3.09, "mean_absolute_difference_as_percent_of_the_mean_size": 95.3, "mean_absolute_difference_in_changes_between_members_as_percent_of_their_mean_size": 34.6}, "rev-vdW-DF2 against r²SCAN+rVV10": {"on_each_member's_sign": {"agree": 3, "disagree": 0}, "on_each_pair's_order": {"agree": 3, "disagree": 0}, "mean_difference": -0.627, "mean_absolute_difference_as_percent_of_the_mean_size": 19.3, "mean_absolute_difference_in_changes_between_members_as_percent_of_their_mean_size": 24.8}, "HSE06 against r²SCAN+rVV10": {"on_each_member's_sign": {"agree": 3, "disagree": 0}, "on_each_pair's_order": {"agree": 3, "disagree": 0}, "mean_difference": -1.41, "mean_absolute_difference_as_percent_of_the_mean_size": 43.4, "mean_absolute_difference_in_changes_between_members_as_percent_of_their_mean_size": 12.4}}}, {"quantity": "the energy to take off H₂O(g), in eV", "methods_and_checks": ["r²SCAN+rVV10. Each value is one local removal from the lowest structure that a search found, with ligands from within 5 Å. What stays behind was only relaxed, so a value is an upper bound, and can jump by several eV between members with the atom that was within reach and how well its hole heals. All the methods share those structures, so their agreement doesn't make such a jump a trend in etching. None has been checked against a measurement. RPBE, rev-vdW-DF2 and HSE06 are single points on the r²SCAN+rVV10 structures and lattice, and of those only rev-vdW-DF2 has dispersion. The cell keeps the untreated lattice, so a modified layer can be strained. Energies have no zero-point, thermal or spin–orbit terms, and none is a barrier."], "members": [{"member": "F", "note": "Bonds cut: 1 Zr–O. It had 2 of its 2 ligands already.", "r²SCAN+rVV10": 1.02, "RPBE": -0.06, "rev-vdW-DF2": 0.81, "HSE06": 0.56}, {"member": "Cl", "note": "Bonds cut: 2 Zr–O and 1 O–H. It had 1 of its 2 ligands, and took 1 from other atoms.", "r²SCAN+rVV10": 1.46, "RPBE": 0.83, "rev-vdW-DF2": 1.28, "HSE06": 1.25}, {"member": "Br", "note": "Bonds cut: 1 Zr–O and 2 O–H. It had 2 of its 2 ligands, but by the net change it left 1 of those behind, and took 1 from other atoms.", "r²SCAN+rVV10": 1.07, "RPBE": 0.01, "rev-vdW-DF2": 0.92, "HSE06": 0.63}], "agreement": {"margin": 0.03, "all methods": {"on_each_member's_sign": {"agree": 1, "disagree": 1, "too_close_to_tell": 1}, "on_each_pair's_order": {"agree": 3, "disagree": 0}}, "RPBE against r²SCAN+rVV10": {"on_each_member's_sign": {"agree": 1, "disagree": 1, "too_close_to_tell": 1}, "on_each_pair's_order": {"agree": 3, "disagree": 0}, "mean_difference": -0.923, "mean_absolute_difference_as_percent_of_the_mean_size": 78.0, "mean_absolute_difference_in_changes_between_members_as_percent_of_their_mean_size": 102.3}, "rev-vdW-DF2 against r²SCAN+rVV10": {"on_each_member's_sign": {"agree": 3, "disagree": 0}, "on_each_pair's_order": {"agree": 3, "disagree": 0}, "mean_difference": -0.18, "mean_absolute_difference_as_percent_of_the_mean_size": 15.2, "mean_absolute_difference_in_changes_between_members_as_percent_of_their_mean_size": 13.6}, "HSE06 against r²SCAN+rVV10": {"on_each_member's_sign": {"agree": 3, "disagree": 0}, "on_each_pair's_order": {"agree": 3, "disagree": 0}, "mean_difference": -0.37, "mean_absolute_difference_as_percent_of_the_mean_size": 31.3, "mean_absolute_difference_in_changes_between_members_as_percent_of_their_mean_size": 56.8}}}]}